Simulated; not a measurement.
{"formula": "La4Ni3Ge12", "space_group": "Pmm2", "property": "orbital make-up of the electronic states", "method": {"name": "r²SCAN, with Löwdin's projections of the states", "program": "our DFT code", "known_error": "In our tests on 61 crystals, our DFT code and VASP agreed within 0.05 eV on a centre and 1 point on a share nine times in ten, but another choice of orbitals often changes a share by 10 to 60% of itself, and typically moves a centre by 0.1 eV, or by 0.3 for an early metal's d and 0.7 for a metal's p."}, "notes": ["Our DFT code projects the states on free atoms' orbitals, made orthogonal by Löwdin's method, and our own script averages over energy, so counts and shares are approximate.", "A shell's centre is the mean energy of the middle 80% of its filled states, over all its element's atoms, and its marks are the means around their 10% and 90% points. Its count includes its share of the bonds, so a formally empty shell has one too.", "Energies are from the Fermi level, and states are counted down to −12 eV, or −17 for La 5d, Ge 4s and Ge 4p. A shell may have gaps between its marks, so its centre is a mean and needn't be a level. Weight in a distant band can pull a mark far out, and the centre too.", "Densities of states are of both spins, and are converged to about 5%, except beside narrow peaks and in dips. Those at the Fermi level are averaged over about 0.1 eV, so beside a steep edge they take in its tail.", "The rest of the states lies in shells that aren't named, such as most elements' outer s, or in no orbital, as between the atoms. Most metals' empty p shells aren't projected on, so their neighbours' counts and shares take in part of that weight.", "The d shell of La is wide enough to take in part of the neighbours' states, so its weight in the filled states and at the Fermi level can be too high.", "The f shell of La is empty in the free atom, so its count is mixed in from other states, and its weight in the filled states and at the Fermi level depends much on the projection."], "values": {"filled_shells": {"La 5d": {"electrons_per_atom": 2.3, "centre_eV": -2.67, "lower_mark_eV": -8.4, "upper_mark_eV": -0.5}, "La 4f": {"electrons_per_atom": 0.2, "centre_eV": -1.82, "lower_mark_eV": -5.7, "upper_mark_eV": -0.3}, "Ni 3d": {"electrons_per_atom": 8.9, "centre_eV": -2.19, "lower_mark_eV": -3.5, "upper_mark_eV": -1.0}, "Ge 4s": {"electrons_per_atom": 1.4, "centre_eV": -8.53, "lower_mark_eV": -10.9, "upper_mark_eV": -4.4}, "Ge 4p": {"electrons_per_atom": 2.7, "centre_eV": -3.08, "lower_mark_eV": -8.0, "upper_mark_eV": -0.8}}, "states_at_the_fermi_level_per_eV_per_atom": 0.29, "mean_states_per_eV_per_atom_in_ranges_from_the_fermi_level": {"−1.5 to 0 eV": 0.64, "−0.3 to 0 eV": 0.33, "0 to 0.3 eV": 0.28, "0 to 1.5 eV": 0.34}, "shares_at_the_fermi_level_percent": {"Ge 4p": 40, "La 5d": 30, "Ni 3d": 18, "Ge 4s": 5, "La 4f": 4, "the rest": 3}, "states_at_the_fermi_level_per_eV_per_atom_of_its_element": {"La 5d": 0.41, "La 4f": 0.059, "Ni 3d": 0.32, "Ge 4s": 0.02, "Ge 4p": 0.18}}, "structure": {"cell": {"a": 4.134, "b": 4.21, "c": 22.1}, "sites": [["La", "1a", 0, 0, 0], ["La", "1a", 0, 0, 0.331], ["La", "1c", 0.5, 0, 0.4964], ["La", "1c", 0.5, 0, 0.8308], ["Ni", "1b", 0, 0.5, 0.5559], ["Ni", "1b", 0, 0.5, 0.77], ["Ni", "1d", 0.5, 0.5, 0.2729], ["Ge", "1a", 0, 0, 0.6076], ["Ge", "1a", 0, 0, 0.7188], ["Ge", "1b", 0, 0.5, 0.1077], ["Ge", "1b", 0, 0.5, 0.2198], ["Ge", "1b", 0, 0.5, 0.4481], ["Ge", "1b", 0, 0.5, 0.8785], ["Ge", "1c", 0.5, 0, 0.1087], ["Ge", "1c", 0.5, 0, 0.2202], ["Ge", "1d", 0.5, 0.5, 0.3802], ["Ge", "1d", 0.5, 0.5, 0.6076], ["Ge", "1d", 0.5, 0.5, 0.7189], ["Ge", "1d", 0.5, 0.5, 0.947]], "relaxed_in": "r²SCAN", "starting_structure": "a guess, made by putting other elements into another crystal's structure, and relaxing or resizing it with learned potentials"}, "ground_state": {"method": "r²SCAN", "program": "our DFT code", "energy_above_hull_meV_per_atom": 37, "magnetic_order": "none"}, "notes_on_the_results": {"notes": ["Within 1.5 eV of the Fermi level the density of states, per eV and atom and averaged over about 0.1 eV, is highest (0.93) at the lower end of that range. Within 1.5 eV of the Fermi level it is lowest (0.23) at +0.30 eV."]}, "run_times": {"this_property": ["Our DFT code, r²SCAN single point with density of states (19 atoms, 243 k-points, 768-point k-mesh for the density of states): 3.7 min on 16 vCPUs (Intel Xeon)."]}}